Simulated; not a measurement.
{"property": "nucleation of a metal on a surface: a small cluster, flat against heaped", "metal": "Ir", "atoms": 6, "substrate": "TiN(111), with a full layer of O in the places of the next N, and H on one O in three", "series": ["Ir clusters on TiN(111), with a full layer of O in the places of the next N, and H on one O in three, by the number of atoms", "Clusters of 6 atoms on TiN(111), with a full layer of O in the places of the next N, and H on one O in three, by the metal", "Clusters of 6 Ir atoms, by the substrate"], "slab": "The slab was cut from the bulk crystal, with 7 atomic layers, of which 4 are Ti. The lowest 3 are held at the bulk's places. A held layer of O covers its back. Its cell has 112 atoms. The full, ordered layer is an idealised ending.", "method": "Plane-wave PAW DFT, with a dipole correction, a 3×3 k-mesh and 0.15 eV of Gaussian smearing, from which the energies are extrapolated to none. r²SCAN+rVV10 (cutoff 570 eV) chose the structures. RPBE (510 eV) and PBEsol (510 eV) relaxed those again wherever they give a value, with no wider search. All are on r²SCAN+rVV10's lattice. In the DFT code each final energy had a search for lower electronic states with collinear spins, which doesn't try every magnetic order. There is no spin–orbit, zero-point or thermal term, and no vibrations were calculated. The free atom is in each method's lowest state, which needn't be the real atom's.", "search": "The learned potentials PET-MAD-S v1.6.0 and PET-OMat-S v1.0.0 (with D3) and a third one relaxed 526 random, grown and altered starts, and any that split or came within 4.3 Å of its periodic image was dropped. r²SCAN+rVV10 at 450 eV on a 2×2 k-mesh shifted off Γ began to relax 17 of their low structures, and went on with 5, of which 3 had the full settings. A potential also chose some of the relaxations' steps, but every structure here ends on DFT's own forces (at most 0.06 eV/Å, or 0.08 in the other relaxed methods).", "definitions": "A cluster is heaped if an atom sits on top of others, or stands over 1.2 Å above one and clearly further from the slab, so an upright one counts. Any other is called flat, and can be tilted, puckered or even three-dimensional. Either may be a saddle. One under which a bond of the slab has parted counts apart, as reacted. Reactions, alloying and defects weren't searched for. But for their difference, the energies are of the lower of flat and heaped, and a positive binding is a gain.", "known_errors": "This method missed our own marks against measurements. In r²SCAN+rVV10, dimers' binding on metals had a median error of 47% (0.09 eV; always guessing the measured median gives 34%), too strong in 6 of 14, with the right sign in 10 of 11 changes over 0.1 eV. Lone atoms' binding, nearly all on metals, had a median error of 26% (0.53 eV; always guessing the measured median gives 15%), too strong in 21 of 26, with the right sign in 48 of 62 changes over 0.1 eV. Whether the flat cluster of six is the lower gave the observed wetting in 50 of 59 pairs, and wrongly said 'wets' in 9 and 'does not wet' in 0, while guessing that metals alone are wetted gets 50. No nitride, silica or passivated face was among these. A search of twice the effort from another seed, on 25 random pairs of this sort, ended over 0.1 eV lower for 8 of 129 structures and as much higher for 1 (by at most 1.2 eV, or 11% of that one's binding against free atoms). It found 6 forms that the first hadn't, and missed 3. With a denser mesh (and a metal one layer thicker) or a wider sheet, the binding per atom of 12 clusters of four against free atoms moved by at most 0.09 eV (2%). Heaped less flat moved by at most 0.11 eV (10% of its mean size), but for one case whose new search missed the lowest heap, by 2.0 eV.", "doubts": ["Some of these results are doubtful; see the notes after them."], "note": "Its flat form's atoms differ in height by 1.2 Å, so that form isn't a level layer.", "energies_eV": {"heaped less flat, for the whole cluster (positive if flat is lower)": {"r²SCAN+rVV10": -2.75, "PBEsol": -2.73}, "binding per atom, against lone adatoms": {"r²SCAN+rVV10": 3.19, "RPBE": 3.25}, "binding of the last atom, against a lone adatom": {"r²SCAN+rVV10": 4.52, "RPBE": 4.83}, "energy per atom over the bulk metal": {"r²SCAN+rVV10": 3.01, "RPBE": 2.52, "PBEsol": 3.06}, "binding per atom, against free atoms": {"r²SCAN+rVV10": 4.56, "RPBE": 4.01, "PBEsol": 5.31}, "binding against two clusters, of 4 and 2 atoms": {"r²SCAN+rVV10": 4.8, "PBEsol": 5.09}, "binding against two clusters, of 3 and 3 atoms": {"r²SCAN+rVV10": 4.86, "RPBE": 5.29, "PBEsol": 6.01}}, "agreement_on_the_sign": {"heaped less flat, for the whole cluster (positive if flat is lower)": "all 2 methods agree", "binding per atom, against lone adatoms": "all 2 methods agree"}, "changes_of_form": ["In RPBE the flat cluster became heaped."], "reacted_over_the_lowest_intact_in_r²SCAN+rVV10_eV": -1.45, "structures_in_r²SCAN+rVV10": {"surface_cell_ang": [[10.35, 0.0], [-5.17, 8.96]], "flat": {"shape": "three-dimensional", "raised_atoms": 0, "distances_between_neighbours_ang": [2.37, 2.42, 2.43, 2.45, 2.51, 2.51, 2.51, 2.55, 2.63], "each_atom's_nearest_in_the_slab_ang": ["H 2.84", "O 2.10, H 2.37", "H 1.92", "O 2.11, H 2.28", "O 2.07", "O 1.98"], "heights_over_the_clean_slab's_highest_atom_but_H_ang": [2.8, 1.61, 2.66, 1.85, 1.91, 1.79], "largest_move_of_a_slab_atom_but_H_ang": 0.28, "bader_charge_e": 0.61, "atoms'_Hirshfeld_moments_muB": [1.1, 0.4, 0.8, 1.1, 1.0, 0.6], "moment_of_the_cell_muB": 5.1, "work_function_eV": 4.87, "binding_within_the_cluster_lifted_off_and_frozen_eV": 20.84, "binding_of_that_frozen_cluster_to_the_slab_eV": 3.79, "distance_to_its_periodic_image_ang": 5.2, "atoms_from_its_middle_ang": ["Ir 1.19 -0.08 0.69", "Ir -0.01 1.94 -0.49", "Ir -1.25 0.03 0.56", "Ir 0.02 -1.97 -0.25", "Ir -2.50 1.90 -0.19", "Ir 2.56 -1.81 -0.31"], "nearest_slab_atoms_ang": ["H -0.83 -0.14 -1.30", "O 2.17 -1.38 -2.20", "O -3.16 1.58 -2.14", "O -0.49 3.21 -2.09", "O -0.55 -2.91 -2.06", "H 2.05 -4.19 -1.13", "Ti 0.33 1.63 -3.03", "O 2.10 1.62 -2.18", "O -0.64 -0.01 -2.34", "H 4.55 0.10 -1.15", "O 4.62 -2.84 -2.19", "Ti 0.39 -1.47 -3.23", "O 2.05 -4.37 -2.10", "Ti 2.97 -2.86 -3.31", "Ti -2.24 3.06 -3.24", "O 4.64 0.12 -2.11"]}, "heaped": {"shape": "three-dimensional", "raised_atoms": 3, "distances_between_neighbours_ang": [2.3, 2.33, 2.33, 2.33, 2.33, 2.36, 2.38, 3.27, 3.27], "each_atom's_nearest_in_the_slab_ang": ["H 4.20", "O 2.05", "H 4.20", "O 2.10", "O 2.03", "H 4.08"], "heights_over_the_clean_slab's_highest_atom_but_H_ang": [4.28, 1.95, 4.27, 1.97, 1.94, 4.28], "largest_move_of_a_slab_atom_but_H_ang": 0.09, "bader_charge_e": 0.42, "atoms'_Hirshfeld_moments_muB": [0.0, 0.6, -1.1, 0.4, -0.1, 1.1], "moment_of_the_cell_muB": 0.9, "work_function_eV": 4.37, "binding_within_the_cluster_lifted_off_and_frozen_eV": 23.06, "binding_of_that_frozen_cluster_to_the_slab_eV": 4.32, "distance_to_its_periodic_image_ang": 6.0, "atoms_from_its_middle_ang": ["Ir -0.49 -0.33 1.16", "Ir -0.93 2.02 -1.16", "Ir 1.43 -1.63 1.15", "Ir -0.49 -0.32 -1.14", "Ir 1.43 -1.70 -1.17", "Ir -0.95 1.95 1.16"], "nearest_slab_atoms_ang": ["O 1.83 -2.00 -3.14", "O -0.78 2.52 -3.14", "O -0.80 -0.50 -3.21", "H -3.15 1.08 -2.16", "H 1.74 0.92 -2.17", "H -0.66 -3.35 -2.15", "O -3.35 1.00 -3.12", "O 1.83 1.01 -3.14"]}, "reacted": {"shape": "three-dimensional", "distances_between_neighbours_ang": [2.33, 2.36, 2.37, 2.43, 2.45, 2.48, 2.49, 2.51, 2.61, 3.08], "each_atom's_nearest_in_the_slab_ang": ["H 2.94, O 3.22", "H 1.61, O 2.09", "O 2.06", "H 1.55", "O 2.03", "H 1.57"], "heights_over_the_clean_slab's_highest_atom_but_H_ang": [3.02, 1.96, 1.61, 2.71, 1.9, 4.14], "slab_bonds_parted": {"H–O": 3}, "largest_move_of_a_slab_atom_but_H_ang": 0.32, "bader_charge_e": 1.0, "atoms'_Hirshfeld_moments_muB": [0.6, 0.0, 0.2, 0.5, 0.1, 0.3], "moment_of_the_cell_muB": 1.7, "work_function_eV": 4.5, "distance_to_its_periodic_image_ang": 6.0, "atoms_from_its_middle_ang": ["Ir 0.33 1.03 0.46", "Ir 0.06 -1.84 -0.60", "Ir -1.49 0.03 -0.95", "Ir -1.63 2.25 0.16", "Ir 1.97 -0.46 -0.65", "Ir 0.75 -1.01 1.58"], "nearest_slab_atoms_ang": ["H -0.98 3.44 -0.61", "H 2.21 -1.54 1.80", "H 0.10 -3.44 -0.45", "O 2.71 -0.39 -2.54", "O -2.62 -0.51 -2.57", "O 0.06 -2.00 -2.69", "Ti -1.60 1.02 -3.36", "O 0.22 1.14 -2.75", "O -2.52 2.59 -2.69", "Ti 0.97 -0.43 -3.70"]}}, "lone_adatom": {"binding_against_the_free_atom_eV": {"r²SCAN+rVV10": 1.37, "RPBE": 0.76}, "in_r²SCAN+rVV10": {"each_atom's_nearest_in_the_slab_ang": ["O 1.93"], "heights_over_the_clean_slab's_highest_atom_but_H_ang": [1.84], "largest_move_of_a_slab_atom_but_H_ang": 0.06, "bader_charge_e": -0.02, "atoms'_Hirshfeld_moments_muB": [1.1], "moment_of_the_cell_muB": 1.1, "work_function_eV": 4.24}}, "free_atom's_unpaired_electrons": {"r²SCAN+rVV10": 3.0, "RPBE": 3.0, "PBEsol": 3.0}, "bulk_metal_cohesive_energy_eV": {"r²SCAN+rVV10": 7.58, "RPBE": 6.53, "PBEsol": 8.38}, "clean_slab_in_r²SCAN+rVV10": {"work_function_eV": 3.55}, "other_runs": "Those of the lone adatom, the clean slab and the other references are in this pair's record of two atoms, and each smaller cluster's in its own.", "notes_on_the_results": {"doubts": ["With 4, 5 and 6 Ir a learned potential gave a lower structure that came too near its periodic image, such as an endless chain, so a larger cell may hold a lower and longer shape.", "With 1, 2, 3, 4, 5 and 6 Ir a reacted structure lies lower in r²SCAN+rVV10, so the intact ones that the energies use are only metastable.", "The program questioned the state or energy of the heaped cluster of 5 in r²SCAN+rVV10 (unconfirmed_state)."]}, "run_times": ["relaxations with a learned potential, and not DFT, 5 runs (118 atoms): 1 to 28 s each on one shared H100.", "search for a cluster's structures on the learned potential PET-MAD-S v1.6.0 (118 atoms): 1,561 s on 8 vCPUs (AMD EPYC).", "search for a cluster's structures on the learned potential PET-OMat-S v1.0.0 (118 atoms): 835 s on 8 vCPUs (AMD EPYC).", "r²SCAN+rVV10 points of a first look at a cluster, in the DFT code, 7 runs (118 atoms): 125 to 591 s each on 16 vCPUs (AMD EPYC, AMD EPYC 9755, Intel Xeon, Intel Xeon 6975P-C).", "r²SCAN+rVV10 points of a first look at a cluster (first steps chosen on PET-OMat-S v1.0.0, corrected to them), in the DFT code, 7 runs (118 atoms): 151 to 648 s each on 16 vCPUs (AMD EPYC, Intel Xeon, Intel Xeon 6975P-C, Intel Xeon Platinum 8488C).", "r²SCAN+rVV10 points of a first look at a cluster (first steps chosen on PET-MAD-S v1.6.0, corrected to them), in the DFT code, 3 runs (118 atoms): 293 to 633 s each on 16 vCPUs (AMD EPYC 9755, Intel Xeon, Intel Xeon 6975P-C).", "r²SCAN+rVV10 points that relax a cluster, in the DFT code, 2 runs (118 atoms): 539 to 1,277 s each on 16 vCPUs (AMD EPYC, Intel Xeon).", "r²SCAN+rVV10 points that relax a cluster (first steps chosen on PET-MAD-S v1.6.0, corrected to them), in the DFT code, 2 runs (118 atoms): 677 to 1,019 s each on 16 vCPUs (Intel Xeon, Intel Xeon 6975P-C).", "r²SCAN+rVV10 points that relax a cluster, with the search for lower states, in the DFT code (118 atoms): 1,468 s on 32 vCPUs (AMD EPYC).", "r²SCAN+rVV10 points that relax a cluster, with the search for lower states (first steps chosen on PET-MAD-S v1.6.0, corrected to them), in the DFT code, 2 runs (118 atoms): 1,012 to 5,810 s each on 32 vCPUs (AMD EPYC, AMD EPYC 9755).", "RPBE points that relax a cluster, with the search for lower states, in the DFT code, 2 runs (118 atoms): 1,005 to 2,334 s each on 32 vCPUs (AMD EPYC, Intel Xeon).", "PBEsol points that relax a cluster, with the search for lower states, in the DFT code (118 atoms): 1,060 s on 32 vCPUs (Intel Xeon).", "r²SCAN+rVV10 single points of a cluster lifted off its slab, with the search for lower states, in the DFT code, 2 runs (6 atoms): 843 to 854 s each on 8 vCPUs (AMD EPYC 9755).", "RPBE points that relax a cluster, with the search for lower states (first steps chosen on PET-MAD-S v1.6.0, corrected to them), in the DFT code (118 atoms): 2,565 s on 32 vCPUs (AMD EPYC 9755).", "PBEsol points that relax a cluster, with the search for lower states (first steps chosen on PET-MAD-S v1.6.0, corrected to them), in the DFT code (118 atoms): 703 s on 32 vCPUs (AMD EPYC)."]}